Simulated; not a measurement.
{"material": "Pm-3m ScPt₃(111) on R3m MoS₂(0001)", "family": "metals on semiconductors and insulators", "design": {"substrate": "MoS2 R3m", "film": "ScPt3", "fit": 1}, "method": "One abrupt interface between two stoichiometric slabs in vacuum, at 0 K, with the film strained to the substrate. Indices are on the axes of each space group's standard setting. Each crystal was relaxed beforehand in r²SCAN+rVV10 in VASP. The learned potential PET-MAD ranked its faces and endings, and with D3 chose the arrangement, and but for magnetic metals and some other magnets set the film's thinning and inner displacements and each slab's far face, which DFT holds as they are. r²SCAN+rVV10 in our DFT code (PAW, 480 eV, dipole correction) relaxed up to 6 Å on each side of the interface, and the same atoms of each slab alone, for up to three pairs of endings. The values are those of the pair with the highest work of separation less the cost of its two cuts, which is the potential's less what the bare slabs gain in DFT. Band edges are those of the unstrained bulk crystals in HSE06, plus any spin–orbit shift from r²SCAN in VASP, lined up by the atoms' potentials in each slab's middle, and followed to the interface along any field there.", "check_against_measurements": {"summary": "The barriers were compared with published measurements on 249 pairs, whatever face was measured and with a pair's two barriers related by its measured gap, and were 0.45 eV off for electrons and 0.53 for holes (root mean square), with the largest misses on wide gaps. Their differences between two substrates under one metal beat predicting none, though for electrons only narrowly without the gaps of over 5 eV, but those between two metals on one substrate didn't: they were 0.44 eV off against 0.38, though 70% of those measured at 0.2 eV or more had the right sign. The works were compared with those of 62 pairs, mostly from liquid drops on ceramics or glass and then raised by 28% (the median by which the solid metals' calculated surface energies exceed their liquids' measured surface tensions), and were 0.76 J/m² too high on average, most of all on nitrides, SiC and diamond, and their differences were worse than predicting none (1.04 against 0.54 J/m²). The dipole is unchecked. Where two metals' barriers were calculated to differ by 0.65 eV or more, the measured difference was typically a third of that, so a ranking of metals is the calculation's, and may not hold in real contacts. The 25 electron barriers that were calculated at 0.6 eV or less, with 1.5 eV or more for holes, were 0.5 eV too low on average. About a fifth of the library was added after this comparison: most of its magnets, ordered alloys and semimetals, every crystal of over 24 atoms, and those with Pr, Nd or a noble gas. Eleven electron barriers with those metals, seven of them Cr's, were then 0.77 eV off, or 0.43 without Cr on BN, which was 2.2 eV too low. Three more were stopped unfinished.", "properties": {"electron barrier": {"bar": "missed, with an error in a change of substrate of 0.63 eV, against a bar of 0.40 and 1.31 for predicting no change", "least_change_taken_as_resolved": "0.65 eV"}, "hole barrier": {"bar": "missed, with an error in a change of substrate of 0.80 eV, against a bar of 0.40 and 1.71 for predicting no change", "least_change_taken_as_resolved": "0.8 eV"}}, "failed": {"a barrier's change between two metals on one substrate": "an error of 0.44 eV, against a bar of 0.40 and 0.38 for predicting no change", "work of separation": "an error in a change of 1.04 J/m², against a bar of 0.45 and 0.54 for predicting no change"}}, "known_limit": "Against measurements of liquid metals on crystals with a gap, this method's works of separation did worse than predicting no change. They are those of ideal, clean faces, and can be many times the measured ones, above all on diamond, SiC and nitrides. Our DFT code often warns that a k-mesh, which is shifted off Γ, lacks the crystal's symmetry. For 107 bulk crystals with that warning, the HSE06 gaps were within 0.1 eV of VASP's. Its effect on the slabs is untested.", "warnings": ["Nothing tests how far the two crystals would react in time, or whether this interface could be grown. Other faces, endings or oxygen contents can give very different values."], "substrate": {"formula": "MoS2", "space_group": "R3m", "lattice_lengths_A": [3.178, 3.178, 18.608], "face": "(0001)", "cells_in_the_ending": 1, "outer_planes_before_relaxing": "S, Mo at 1.6 Å", "on_the_relaxed_bare_face": "each element's outermost atom lies at a depth of 0.0 Å for S and 1.6 Å for Mo", "hse06_gap_eV": 1.41, "r2scan_rvv10_gap_without_spin_orbit_coupling_eV": 1.02, "spin_orbit_coupling_included": true, "bare_ionisation_energy_eV": 5.74, "bare_electron_affinity_eV": 4.32}, "film": {"formula": "ScPt3", "space_group": "Pm-3m", "lattice_lengths_A": [3.973, 3.973, 3.973], "face": "(111)", "cells_in_the_ending": 1, "outer_planes_before_relaxing": "ScPt₃, ScPt₃ at 2.3 Å", "on_the_relaxed_bare_face": "each element's outermost atom lies at a depth of 0.0 Å for Sc and 0.1 Å for Pt", "note": "The lattice lengths are the unstrained crystal's, and the bare levels the strained film's.", "bare_work_function_eV": 4.97}, "fit": "1 cell of ScPt₃(111) on 3 of MoS₂(0001), with [1-10] along [10-10], in 26.2 Å² and 60 atoms; the film is strained by −2.1% and −2.1% in the plane and +1.7% along its normal", "values": {"electron_barrier_eV": 0.51, "hole_barrier_eV": 0.9, "work_of_separation_J_per_m2": 1.21, "shortest_distance_across_A": 2.42, "interface_dipole_eV": 0.13}, "standard_errors": {}, "definitions": {"electron_barrier_eV": "The substrate's conduction edge less the Fermi level.", "hole_barrier_eV": "The Fermi level less the substrate's valence edge.", "work_of_separation_J_per_m2": "The energy to part the interface into two relaxed slabs, with the film still strained.", "shortest_distance_across_A": "The shortest distance between an atom of the substrate and one of the film.", "interface_dipole_eV": "How far joining raises the film's levels against the substrate's, from where a common vacuum level puts them."}, "search": ["the learned potential PET-MAD, with D3's dispersion, relaxed 32 placings, and has a work of separation of 1.58 J/m² for this one", "MoS₂ ends, before relaxing and in one cell of its face, in S, Mo at 1.6 Å", "ScPt₃ ends, before relaxing and in one cell of its face, in ScPt₃, ScPt₃ at 2.3 Å"], "other_endings": [], "bonding": "shortest distance across 2.42 Å (Pt–S, the film's atom first); contacts within 1.17 times their covalent radii and 0.7 Å of both atoms' shortest: Pt–S 11.4 per nm² at 2.42–2.43 Å, Sc–S 11.4 per nm² at 2.94–2.95 Å", "structure": {"cell_A": [[0.0, 5.504, 0.0], [-4.766, -2.752, 0.0], [0.0, 0.0, 50.4]], "symbols": "S Mo S S Mo S S Mo S S Mo S S Mo S S Mo S S Mo S S Mo S S Mo S S Mo S S Mo S S Mo S Sc Pt Pt Pt Sc Pt Pt Pt Sc Pt Pt Pt Sc Pt Pt Pt Sc Pt Pt Pt Sc Pt Pt Pt", "substrate_atoms": 36, "positions_from_the_learned_potential_A": [[-1.59, 0.93, 7.45], [-1.59, 2.76, 9.0], [-1.59, 0.93, 10.56], [-3.18, 0.0, 13.59], [-3.18, 1.83, 15.15], [-3.18, 0.0, 16.7], [-3.18, 1.83, 19.8], [-1.59, 0.92, 21.35], [-3.18, 1.83, 22.91], [-1.57, 0.9, 25.9], [-1.59, 2.75, 27.45], [-1.64, 0.93, 29.03], [-3.18, -1.83, 7.45], [-3.18, 0.01, 9.0], [-3.18, -1.82, 10.56], [-0.0, 0.0, 13.59], [-0.0, 1.83, 15.15], [-4.77, -2.75, 16.7], [-4.77, -0.92, 19.8], [-3.18, -1.83, 21.35], [-4.77, -0.92, 22.91], [-3.19, 3.66, 25.9], [-3.18, -0.0, 27.45], [-3.14, -1.81, 29.03], [-0.0, 3.68, 7.45], [-0.0, 0.01, 9.0], [-0.0, 3.68, 10.56], [-1.59, 2.75, 13.59], [-1.59, 4.59, 15.15], [-1.59, 2.75, 16.7], [-1.59, 4.59, 19.8], [-0.0, 3.67, 21.35], [-1.59, 4.59, 22.91], [-0.0, 3.68, 25.9], [-0.0, 5.5, 27.48], [-4.76, 0.86, 29.03], [-1.6, 2.75, 42.95], [-3.97, 1.36, 42.89], [-3.97, -1.36, 42.89], [-1.62, -0.0, 42.89], [-3.18, -0.0, 40.62], [-0.8, 1.38, 40.58], [-0.8, 4.13, 40.58], [-3.18, 2.75, 40.58], [-0.0, -0.0, 38.27], [-2.39, -1.38, 38.27], [-2.39, 1.38, 38.27], [-0.0, 2.75, 38.27], [-1.59, 2.75, 35.94], [-3.98, 1.38, 35.94], [-3.98, -1.38, 35.94], [-1.59, -0.0, 35.94], [-3.18, -0.0, 33.66], [-0.77, 1.38, 33.62], [-0.82, 4.15, 33.62], [-3.19, 2.73, 33.62], [-0.0, 5.5, 31.18], [-2.41, 4.1, 31.35], [-2.35, 1.37, 31.35], [-0.01, 2.79, 31.35]], "relaxed_positions_A": [[-1.59, 0.93, 7.45], [-1.59, 2.76, 9.0], [-1.59, 0.93, 10.56], [-3.18, 0.0, 13.59], [-3.18, 1.83, 15.15], [-3.18, 0.0, 16.7], [-3.18, 1.83, 19.8], [-1.59, 0.92, 21.35], [-3.18, 1.83, 22.91], [-1.57, 0.91, 25.92], [-1.59, 2.75, 27.45], [-1.67, 0.96, 29.06], [-3.18, -1.83, 7.45], [-3.18, 0.01, 9.0], [-3.18, -1.82, 10.56], [0.0, 0.0, 13.59], [0.0, 1.83, 15.15], [-4.77, -2.75, 16.7], [-4.77, -0.92, 19.8], [-3.18, -1.83, 21.35], [-4.77, -0.92, 22.91], [-3.21, 3.66, 25.93], [-3.18, 0.0, 27.45], [-3.11, -1.78, 29.06], [-0.0, 3.68, 7.45], [-0.0, 0.01, 9.0], [-0.0, 3.68, 10.56], [-1.59, 2.75, 13.59], [-1.59, 4.59, 15.15], [-1.59, 2.75, 16.7], [-1.59, 4.59, 19.8], [0.0, 3.67, 21.35], [-1.59, 4.59, 22.91], [-0.0, 3.7, 25.92], [-0.01, 5.5, 27.53], [-4.77, 0.83, 29.06], [-1.6, 2.75, 42.99], [-3.97, 1.35, 42.93], [-3.97, -1.36, 42.93], [-1.62, -0.01, 42.93], [-3.18, -0.01, 40.66], [-0.8, 1.37, 40.61], [-0.8, 4.12, 40.62], [-3.18, 2.74, 40.61], [-0.01, -0.01, 38.31], [-2.39, -1.38, 38.31], [-2.39, 1.37, 38.31], [-0.01, 2.74, 38.31], [-1.59, 2.74, 35.98], [-3.98, 1.37, 35.98], [-3.98, -1.38, 35.98], [-1.59, -0.01, 35.98], [-3.18, -0.0, 33.68], [-0.76, 1.38, 33.64], [-0.82, 4.15, 33.65], [-3.18, 2.72, 33.65], [0.0, 5.51, 31.29], [-2.43, 4.09, 31.36], [-2.33, 1.35, 31.36], [-0.01, 2.82, 31.36]], "largest_force_eV_per_A": 0.072}, "run_times": ["structure search with the learned potential PET-MAD and D3 (60 atoms): 136 s on 16 vCPUs (AMD EPYC).", "r²SCAN+rVV10 potentials and edges of a bulk crystal in our DFT code (3 atoms): 9 s on 16 vCPUs (AMD EPYC).", "HSE06 band edges of a bulk crystal in our DFT code (3 atoms): 17 s on 16 vCPUs (AMD EPYC).", "r²SCAN+rVV10 relaxation of a slab in our DFT code, 3 runs (24 to 60 atoms): 31 to 439 s each on 16 vCPUs (AMD EPYC, Intel Xeon).", "r²SCAN+rVV10 single point of a slab in our DFT code, 3 runs (24 to 60 atoms): 35 to 460 s each on 16 vCPUs (AMD EPYC, Intel Xeon)."]}